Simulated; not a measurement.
{"series": "The ideal strength of diamond-cubic Si in tension along [1 1 1], by pressure", "what_changes": "the hydrostatic pressure", "about": "These values are gathered from the members' own records, and the series may have further members that aren't given here. A pair of members is compared in the methods that have both. The methods disagree on it if two put it in opposite orders, each by more than any stated margin, and it's otherwise too close to tell if one is within that margin. Signs are counted likewise. A percentage is null where the mean size is within the margin. Agreement between methods doesn't show that they're right.", "quantities": [{"quantity": "the peak stress, in GPa", "methods_and_checks": [{"for": ["-2 GPa", "4 GPa", "8 GPa"], "about": "The ideal strength is the first peak of the true stress against the engineering strain, along a path that keeps the cell's periodicity and the symmetry that the load leaves. It is an upper bound for a crystal with no defects, and real ones usually fail far below it. Each functional followed its own path in VASP 6.6.1 (a patched build), but any value of HSE06's is an estimate from a single point. Values of this sort haven't been checked against measurements."}, {"for": ["0 GPa"], "about": "The ideal strength is the first peak of the true stress against the engineering strain, along a path that keeps the cell's periodicity and the symmetry that the load leaves. It is an upper bound for a crystal with no defects, and real ones usually fail far below it. Each functional followed its own path in VASP 6.6.1 (a patched build), but any value of HSE06's is an estimate from a single point. On the cases calculated so far, the main method missed its check against published measurements, most of them taken from abstracts or at second hand: the limit in tension should be at least the strength of the best whiskers, nanowires and sheets, and was 2.4 times that at the median of 31 axes. But it was over 10% below in 5, mostly fcc metals along [1 1 0], whose measurements are themselves doubtful. Over all, the order was right in 84% of the pairs whose measurements differ by over 30%."}], "members": [{"member": "-2 GPa", "r2SCAN": 19.1, "PBEsol": 18.1, "RPBE": 16.1, "HSE06": 20.4}, {"member": "0 GPa", "r2SCAN": 21.4, "PBEsol": 20.3, "RPBE": 18.4, "HSE06": 22.4}, {"member": "4 GPa", "r2SCAN": 25.8, "PBEsol": 24.4, "RPBE": 22.8, "HSE06": 26.7}, {"member": "8 GPa", "r2SCAN": 29.8, "PBEsol": 26.8, "RPBE": 26.4, "HSE06": 32.5}], "agreement": {"margin": 0.2, "all methods": {"on_each_member's_sign": {"agree": 4, "disagree": 0}, "on_each_pair's_order": {"agree": 6, "disagree": 0}}, "PBEsol against r2SCAN": {"on_each_member's_sign": {"agree": 4, "disagree": 0}, "on_each_pair's_order": {"agree": 6, "disagree": 0}, "mean_difference": -1.62, "mean_absolute_difference_as_percent_of_the_mean_size": 6.8, "mean_absolute_difference_in_changes_between_members_as_percent_of_their_mean_size": 17.3}, "RPBE against r2SCAN": {"on_each_member's_sign": {"agree": 4, "disagree": 0}, "on_each_pair's_order": {"agree": 6, "disagree": 0}, "mean_difference": -3.1, "mean_absolute_difference_as_percent_of_the_mean_size": 12.9, "mean_absolute_difference_in_changes_between_members_as_percent_of_their_mean_size": 3.3}, "HSE06 against r2SCAN": {"on_each_member's_sign": {"agree": 4, "disagree": 0}, "on_each_pair's_order": {"agree": 6, "disagree": 0}, "mean_difference": 1.47, "mean_absolute_difference_as_percent_of_the_mean_size": 6.1, "mean_absolute_difference_in_changes_between_members_as_percent_of_their_mean_size": 15.6}}}, {"quantity": "the strain at the peak, in per cent", "methods_and_checks": [{"for": ["-2 GPa", "4 GPa", "8 GPa"], "about": "The ideal strength is the first peak of the true stress against the engineering strain, along a path that keeps the cell's periodicity and the symmetry that the load leaves. It is an upper bound for a crystal with no defects, and real ones usually fail far below it. Each functional followed its own path in VASP 6.6.1 (a patched build), but any value of HSE06's is an estimate from a single point. Values of this sort haven't been checked against measurements."}, {"for": ["0 GPa"], "about": "The ideal strength is the first peak of the true stress against the engineering strain, along a path that keeps the cell's periodicity and the symmetry that the load leaves. It is an upper bound for a crystal with no defects, and real ones usually fail far below it. Each functional followed its own path in VASP 6.6.1 (a patched build), but any value of HSE06's is an estimate from a single point. On the cases calculated so far, the main method missed its check against published measurements, most of them taken from abstracts or at second hand: the limit in tension should be at least the strength of the best whiskers, nanowires and sheets, and was 2.4 times that at the median of 31 axes. But it was over 10% below in 5, mostly fcc metals along [1 1 0], whose measurements are themselves doubtful. Over all, the order was right in 84% of the pairs whose measurements differ by over 30%."}], "members": [{"member": "-2 GPa", "r2SCAN": 17.5, "PBEsol": 17.5, "RPBE": 17.5}, {"member": "0 GPa", "r2SCAN": 17.5, "PBEsol": 20.0, "RPBE": 17.5}, {"member": "4 GPa", "r2SCAN": 20.0, "PBEsol": 20.0, "RPBE": 20.0}, {"member": "8 GPa", "r2SCAN": 22.5, "PBEsol": 20.0, "RPBE": 22.5}], "agreement": {"margin": 2.0, "all methods": {"on_each_member's_sign": {"agree": 4, "disagree": 0}, "on_each_pair's_order": {"agree": 2, "disagree": 0, "too_close_to_tell": 4}}, "PBEsol against r2SCAN": {"on_each_member's_sign": {"agree": 4, "disagree": 0}, "on_each_pair's_order": {"agree": 2, "disagree": 0, "too_close_to_tell": 4}, "mean_difference": 0.0, "mean_absolute_difference_as_percent_of_the_mean_size": 6.5, "mean_absolute_difference_in_changes_between_members_as_percent_of_their_mean_size": 85.7}, "RPBE against r2SCAN": {"on_each_member's_sign": {"agree": 4, "disagree": 0}, "on_each_pair's_order": {"agree": 5, "disagree": 0, "too_close_to_tell": 1}, "mean_difference": 0.0, "mean_absolute_difference_as_percent_of_the_mean_size": 0.0, "mean_absolute_difference_in_changes_between_members_as_percent_of_their_mean_size": 0.0}}}]}